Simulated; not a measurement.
{"property": "how strain changes a point defect's energies", "host": "monoclinic HfO2", "formula": "HfO2", "defect": "In on a site of Hf paired with N on a site of O", "symbol": "In_Hf–N_O", "method": "Plane-wave PAW DFT, in a supercell of 144 sites with one k-point away from Γ, Gaussian smearing of 0.01 eV and no symmetry, at 0 K and without vibrations, dispersion or spin–orbit coupling. Each charge starts from its own lowest site, structure and spin, which a search of many sites, rebonded shapes and random moves had found in r²SCAN and HSE06, without strain and with an older build. HSE06 relaxed the atoms to 0.005 eV/Å without strain, and to 0.01 at each strain of the series. DD-r²SCAN and r²SCAN each moved the atoms again, without strain. Each method has its own lattice and elastic constants, and its cutoff's middle is 510 eV in HSE06, 570 eV in DD-r²SCAN and 570 eV in r²SCAN. DD-r²SCAN is a dielectric-dependent global hybrid on r²SCAN, whose 22.0% of exact exchange is the inverse of r²SCAN's optical permittivity. Each relaxed cell was searched for lower electronic states, with an open shell's net spin held. A strained one starts from the unstrained structure and magnetic order, so another form may come lower under strain. Dipoles come from the stress less the perfect supercell's, averaged over the defect's own symmetry. Charged formation energies have Kumagai and Oba's correction, with r²SCAN's static permittivity and its slope in the strain. Their dipoles take the band edge's own slope, in place of the program's estimated offset.", "known_error": "Against measurements, and as a share of their mean size, HSE06 missed the volumes of 12 dopants in Si, Ge, GaAs and diamond by 20% on average, the pressure shifts of 16 levels in Si, Ge, GaAs and InP by 19%, and the traceless dipoles of 6 defects in Si and diamond by 26%, with every clear sign right. Most of those levels' shifts are largely the band's own. No other host was checked, and so no oxide or nitride.", "definitions": "Strain and stress are positive in tension. The conventional cell's a lies along x and its b in the plane of x and y, and tensors are listed as xx, yy, zz, yz, xz and xy. The elastic dipole is minus the formation energy's slope in the strain, with the atoms' chemical potentials fixed. The relaxation volume is that energy's slope in the pressure, where 1 Å³ is 6.24 meV/GPa. It's the crystal's change of volume at a fixed number of sites. An atom's listed neighbours are only its nearest, and may leave out bonds that are over about a tenth longer. A charged defect's values depend on where its electrons go, and have the Fermi level tied to the valence band's top unless they name the conduction band. Where a strain splits either edge, dipoles and slopes take its mean, while the series takes the highest valence state and the lowest conduction one. Under biaxial strain the crystal is a film on the named plane with a free face, and under uniaxial stress a bar along the named direction with free sides, both by linear elasticity. The values hold only for the printed form and its copies under the host's symmetry. Any form on an unlike site or along an unlike bond wasn't strained, though it can lie close in energy and have slopes of the other sign.", "notes": ["By the search it can also take the charge -2, at which it wasn't strained.", "All the methods share a supercell and k-point that needn't have the host's symmetry. Where an unpaired electron has nearly equal orbitals to choose from, that can pick one or turn the dipole."], "host_crystal": {"space_group": "P2_1/c", "a_b_c_Å": {"HSE06": [5.127, 5.174, 5.302], "DD-r²SCAN": [5.102, 5.164, 5.274], "r²SCAN": [5.113, 5.182, 5.295]}, "β_in_HSE06_degrees": 99.6, "volume_per_atom_Å3": {"HSE06": 11.56, "DD-r²SCAN": 11.42, "r²SCAN": 11.53}, "bulk_modulus_GPa": {"HSE06": 209, "DD-r²SCAN": 202, "r²SCAN": 195}, "elastic_constants_in_HSE06_GPa": {"C11": 358, "C12": 180, "C13": 107, "C15": 45, "C22": 421, "C23": 174, "C25": -9, "C33": 305, "C35": 2, "C44": 97, "C46": -11, "C55": 101, "C66": 141}, "band_gap_eV": {"HSE06": 5.72, "DD-r²SCAN": 6.59, "r²SCAN": 4.59}, "gap_under_pressure_meV_per_GPa": {"HSE06": 0.4, "DD-r²SCAN": 7.8, "r²SCAN": 5.4}, "dipole_to_add_per_unit_charge_for_the_conduction_band_in_HSE06_eV": [0.9, 1.7, -2.1, 0.0, -2.7, 0.0]}, "states": [{"charge": 4, "net_spin_μB": 0, "structure_in_HSE06": {"point_group_within_0.1_Å": "1", "in_words": "One In has 6 O at 2.05 to 2.30 Å, and lies 0.30 Å from a site of Hf, which in the perfect crystal has 7 neighbours at a mean 2.15 Å. One N lies between the sites, with 2 O at 1.23 to 1.26 Å. One O has 1 N at 1.23 Å and 1 Hf at 2.33 Å, and lies 0.66 Å from a site of O, which in the perfect crystal has 3 neighbours at a mean 2.08 Å. A site of O, which in the perfect crystal has 3 neighbours at a mean 2.08 Å, is empty, with 2 Hf at 2.27 to 2.30 Å and 1 In at 2.30 Å from its middle. The host's other largest moves are O by 0.57 Å, Hf by 0.40 Å and O by 0.35 Å.", "nearest_atoms_Å": ["In -0.80 -1.40 -0.67", "N 0.21 1.37 0.07", "O 0.54 0.48 -0.71", "O 0.81 2.45 -0.21", "O -1.43 -2.70 -2.12", "O 1.09 -2.10 -0.24", "O -1.84 -2.75 0.60", "O -2.02 -0.03 0.47", "O -1.62 -0.06 -2.27", "Hf -1.24 1.19 2.07", "Hf 2.01 -1.67 1.58", "Hf 2.61 1.43 -1.19", "O -0.26 0.18 3.59"]}, "Bader_charges_and_volumes_in_HSE06": "In +2.02 e and 12.0 Å³; N +0.56 e and 7.2 Å³; O -0.67 e and 10.4 Å³; the perfect host's Hf +2.77 e and 9.8 Å³; the perfect host's O -1.39 e and 12.5 Å³", "elastic_dipole_eV": {"HSE06": [12.9, 19.0, 23.2, 2.0, 3.6, -4.4], "DD-r²SCAN": [11.4, 19.3, 20.5, 1.9, 3.8, -4.1], "r²SCAN": [12.2, 19.4, 20.3, 1.8, 3.5, -4.0]}, "relaxation_volume_Å3": {"HSE06": 13.7, "DD-r²SCAN": 12.4, "r²SCAN": 13.2}, "relaxation_volume_with_the_Fermi_level_at_the_conduction_band_Å3": {"HSE06": 14.0, "DD-r²SCAN": 17.4, "r²SCAN": 16.6}, "slopes_of_the_formation_energy": {"meV_per_%_of_biaxial_strain": {"(0 0 1)": {"HSE06": -94, "DD-r²SCAN": -101, "r²SCAN": -112}}, "meV_per_%_of_strain_under_uniaxial_stress": {"[1 0 0]": {"HSE06": -9, "DD-r²SCAN": -2, "r²SCAN": -9}}}}, {"charge": 3, "net_spin_μB": 1, "structure_in_HSE06": {"point_group_within_0.04_Å": "1", "in_words": "One In has 6 O at 2.06 to 2.26 Å, and lies 0.24 Å from a site of Hf, which in the perfect crystal has 7 neighbours at a mean 2.15 Å. One N lies between the sites, with 2 O at 1.33 to 1.36 Å. A site of O, which in the perfect crystal has 3 neighbours at a mean 2.08 Å, is empty, with 2 Hf at 2.23 to 2.29 Å and 1 In at 2.30 Å from its middle. The host's other largest moves are O by 0.53 Å, O by 0.41 Å and O by 0.38 Å. The largest moments, in μB, are 0.57 on N, 0.18 on O and 0.12 on O.", "nearest_atoms_Å": ["In -0.61 -1.17 -0.92", "N 0.40 1.46 -0.15", "O 0.63 0.69 -1.21", "O 0.94 2.68 -0.42", "O -1.26 -2.52 -2.33", "O 1.25 -1.95 -0.45", "O -1.66 -2.56 0.37", "O -1.89 0.14 0.23", "Hf -1.05 1.36 1.80", "O -1.57 0.11 -2.52", "Hf 2.16 -1.49 1.35", "O -0.09 0.34 3.35"]}, "Bader_charges_and_volumes_in_HSE06": "In +2.02 e and 12.0 Å³; N +0.19 e and 8.8 Å³", "elastic_dipole_eV": {"HSE06": [10.5, 9.3, 15.6, 0.8, 3.4, -4.0], "DD-r²SCAN": [10.1, 9.4, 14.6, 0.8, 3.4, -3.9], "r²SCAN": [10.9, 10.1, 15.0, 0.8, 3.2, -3.8]}, "relaxation_volume_Å3": {"HSE06": 9.3, "DD-r²SCAN": 9.2, "r²SCAN": 10.1}, "relaxation_volume_with_the_Fermi_level_at_the_conduction_band_Å3": {"HSE06": 9.5, "DD-r²SCAN": 13.0, "r²SCAN": 12.7}, "slopes_of_the_formation_energy": {"meV_per_%_of_biaxial_strain": {"(0 0 1)": {"HSE06": -42, "DD-r²SCAN": -46, "r²SCAN": -58}}, "meV_per_%_of_strain_under_uniaxial_stress": {"[1 0 0]": {"HSE06": -33, "DD-r²SCAN": -36, "r²SCAN": -40}}}}, {"charge": 1, "net_spin_μB": 1, "structure_in_HSE06": {"point_group_within_0.04_Å": "1", "in_words": "One In has 6 O at 2.08 to 2.32 Å, and lies on a site of Hf, which in the perfect crystal has 7 neighbours at a mean 2.15 Å. One N has 1 O at 1.38 Å and 2 Hf at 2.14 to 2.25 Å, and lies 0.93 Å from a site of O, which in the perfect crystal has 3 neighbours at a mean 2.08 Å. The host's other largest moves are O by 0.61 Å. The largest moments, in μB, are 0.68 on N and 0.13 on O.", "nearest_atoms_Å": ["In -0.38 -0.38 -1.46", "N 0.39 0.40 1.44", "O 0.22 0.82 2.74", "O 1.39 -1.33 -0.93", "O 0.78 1.26 -2.04", "O -1.07 -1.80 -2.85", "Hf -0.96 2.04 1.20", "O -1.84 0.86 -0.35", "O -1.48 -1.86 -0.16", "Hf 2.22 -0.78 0.89", "O -1.56 0.79 -3.08"]}, "Bader_charges_and_volumes_in_HSE06": "In +2.02 e and 11.7 Å³; N -0.51 e and 11.7 Å³", "elastic_dipole_eV": {"HSE06": [8.7, 7.0, 6.2, -2.2, 3.9, -0.8], "DD-r²SCAN": [8.8, 7.1, 6.0, -2.3, 3.9, -1.0], "r²SCAN": [9.3, 7.3, 6.2, -2.2, 3.8, -0.8]}, "relaxation_volume_Å3": {"HSE06": 5.1, "DD-r²SCAN": 5.0, "r²SCAN": 5.5}, "relaxation_volume_with_the_Fermi_level_at_the_conduction_band_Å3": {"HSE06": 5.2, "DD-r²SCAN": 6.2, "r²SCAN": 6.4}, "slopes_of_the_formation_energy": {"meV_per_%_of_biaxial_strain": {"(0 0 1)": {"HSE06": -87, "DD-r²SCAN": -90, "r²SCAN": -95}}, "meV_per_%_of_strain_under_uniaxial_stress": {"[1 0 0]": {"HSE06": -34, "DD-r²SCAN": -36, "r²SCAN": -39}}}}], "levels": [{"transition": "(+4/+3)", "notes": ["In r²SCAN it lies outside the gap."], "above_the_valence_band_eV": {"HSE06": 0.73, "DD-r²SCAN": 0.92, "r²SCAN": 0.0}, "growth_of_its_distance_from_the_valence_band_meV_per_GPa": {"HSE06": -28, "DD-r²SCAN": -20, "r²SCAN": -19}, "growth_of_its_distance_from_the_conduction_band_meV_per_GPa": {"HSE06": 28, "DD-r²SCAN": 28, "r²SCAN": 25}}, {"transition": "(+3/+1)", "above_the_valence_band_eV": {"HSE06": 1.63, "DD-r²SCAN": 1.95, "r²SCAN": 0.76}, "growth_of_its_distance_from_the_valence_band_meV_per_GPa": {"HSE06": -13, "DD-r²SCAN": -13, "r²SCAN": -14}, "growth_of_its_distance_from_the_conduction_band_meV_per_GPa": {"HSE06": 14, "DD-r²SCAN": 21, "r²SCAN": 20}}], "agreement_of_the_methods": "Each of the defect's volumes and slopes has 3 methods. Of the 16 that aren't close to zero, they agree on every sign, and their range is a median 17% of the largest size. They agree on the order of the charges' volumes.", "series_in_HSE06": {"hydrostatic_pressure": {"volume_change_%": [-1.5, 0.0, 1.5], "pressure_GPa": [3.05, 0.0, -3.16], "band_gap_eV": [5.732, 5.718, 5.723], "charge_+4": {"change_in_formation_energy_meV": [250, 0, -295], "the_same_at_the_conduction_band_meV": [305, 0, -276], "mean_distance_from_In_to_its_5_nearest_O_Å": [2.117, 2.128, 2.139], "mean_distance_from_N_to_its_2_nearest_O_Å": [1.245, 1.245, 1.245]}, "charge_+3": {"change_in_formation_energy_meV": [180, 0, -196], "the_same_at_the_conduction_band_meV": [221, 0, -182], "mean_distance_from_In_to_its_6_nearest_O_Å": [2.15, 2.162, 2.174], "mean_distance_from_N_to_its_2_nearest_O_Å": [1.343, 1.344, 1.346]}, "charge_+1": {"change_in_formation_energy_meV": [101, 0, -102], "the_same_at_the_conduction_band_meV": [115, 0, -97], "mean_distance_from_In_to_its_6_nearest_O_Å": [2.165, 2.177, 2.19], "mean_distance_from_N_to_its_1_nearest_O_Å": [1.378, 1.379, 1.381]}, "(+4/+3)_above_the_valence_band_eV": [0.659, 0.729, 0.829], "(+3/+1)_above_the_valence_band_eV": [1.592, 1.631, 1.678]}, "biaxial_strain_on_(0 0 1)": {"strain_%": [-2.0, -1.0, 0.0, 1.0, 2.0], "stress_GPa": [-8.91, -4.41, 0.0, 4.24, 8.28], "volume_change_per_unit_strain": 1.08, "band_gap_eV": [5.882, 5.782, 5.718, 5.67, 5.63], "rise_of_the_valence_top_beyond_its_mean_slope_meV": [-37, -8, 0, -7, -28], "charge_+4": {"change_in_formation_energy_meV": [-21, 48, 0, -135, -345], "the_same_at_the_conduction_band_meV": [634, 302, 0, -328, -698], "mean_distance_from_In_to_its_5_nearest_O_Å": [2.113, 2.12, 2.128, 2.135, 2.143], "mean_distance_from_N_to_its_2_nearest_O_Å": [1.244, 1.244, 1.245, 1.246, 1.247]}, "charge_+3": {"change_in_formation_energy_meV": [-66, 7, 0, -70, -191], "the_same_at_the_conduction_band_meV": [425, 198, 0, -214, -456], "mean_distance_from_In_to_its_6_nearest_O_Å": [2.14, 2.151, 2.162, 2.173, 2.185], "mean_distance_from_N_to_its_2_nearest_O_Å": [1.341, 1.343, 1.344, 1.345, 1.346]}, "charge_+1": {"change_in_formation_energy_meV": [122, 75, 0, -96, -210], "the_same_at_the_conduction_band_meV": [286, 139, 0, -145, -298], "mean_distance_from_In_to_its_6_nearest_O_Å": [2.159, 2.168, 2.177, 2.187, 2.198], "mean_distance_from_N_to_its_1_nearest_O_Å": [1.376, 1.378, 1.379, 1.381, 1.381]}, "(+4/+3)_above_the_valence_band_eV": [0.684, 0.689, 0.729, 0.795, 0.883], "(+3/+1)_above_the_valence_band_eV": [1.725, 1.665, 1.631, 1.618, 1.622]}, "uniaxial_stress_along_[1 0 0]": {"strain_%": [-1.0, 0.0, 1.0], "stress_GPa": [-2.48, 0.0, 2.59], "volume_change_per_unit_strain": 0.49, "band_gap_eV": [5.737, 5.718, 5.7], "charge_+4": {"change_in_formation_energy_meV": [10, 0, -23], "the_same_at_the_conduction_band_meV": [84, 0, -96], "mean_distance_from_In_to_its_5_nearest_O_Å": [2.124, 2.128, 2.132], "mean_distance_from_N_to_its_2_nearest_O_Å": [1.245, 1.245, 1.245]}, "charge_+3": {"change_in_formation_energy_meV": [35, 0, -40], "the_same_at_the_conduction_band_meV": [92, 0, -95], "mean_distance_from_In_to_its_6_nearest_O_Å": [2.158, 2.162, 2.166], "mean_distance_from_N_to_its_2_nearest_O_Å": [1.344, 1.344, 1.344]}, "charge_+1": {"change_in_formation_energy_meV": [34, 0, -36], "the_same_at_the_conduction_band_meV": [53, 0, -54], "mean_distance_from_In_to_its_6_nearest_O_Å": [2.173, 2.177, 2.181], "mean_distance_from_N_to_its_1_nearest_O_Å": [1.379, 1.379, 1.38]}, "(+4/+3)_above_the_valence_band_eV": [0.755, 0.729, 0.712], "(+3/+1)_above_the_valence_band_eV": [1.631, 1.631, 1.633]}}, "run_times": ["HSE06 relaxation and search for lower states of the perfect supercell, in the DFT code (144 atoms): 42 s on one H200.", "HSE06 relaxation and search for lower states, in the DFT code, 3 runs (144 atoms): 40 to 46 s each on one H100.", "HSE06 relaxations and searches for lower states under strain of the perfect supercell, in the DFT code, 2 runs (144 atoms): 76 to 92 s each on one H200.", "HSE06 relaxations and searches for lower states under strain of the perfect supercell, in the DFT code (144 atoms): 138 s on one H100.", "HSE06 relaxations and searches for lower states under strain, in the DFT code, 3 runs (144 atoms): 251 to 305 s each on one H100.", "DD-r²SCAN relaxation and search for lower states of the perfect supercell, in the DFT code (144 atoms): 56 s on one H200.", "DD-r²SCAN relaxation and search for lower states, in the DFT code, 3 runs (144 atoms): 57 to 78 s each on one H100.", "r²SCAN relaxation and search for lower states of the perfect supercell, in the DFT code (144 atoms): 178 s on 16 vCPUs (AMD EPYC).", "r²SCAN relaxation and search for lower states, in the DFT code, 3 runs (144 atoms): 290 to 514 s each on 16 vCPUs (AMD EPYC 9755)."]}